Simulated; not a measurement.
{"property": "nucleation of a metal on a surface: a small cluster, flat against heaped", "metal": "Cu", "atoms": 2, "substrate": "bare β-Si₃N₄(0001)", "series": ["Cu clusters on bare β-Si₃N₄(0001), by the number of atoms", "Clusters of 2 atoms on bare β-Si₃N₄(0001), by the metal", "Clusters of 2 Cu atoms, by the substrate"], "slab": "The slab was cut from the bulk crystal, with five atomic planes. Its lowest layers are held at the bulk's places, and their cut bonds are capped with H. Its top was annealed with the learned potential PET-MAD-S 1.6, and r²SCAN+rVV10 then chose among several forms. Its cell has 123 atoms. This is the cleaved face, whose threefold Si and twofold N atoms have states in the gap. The crystal's own narrow channels run straight through the slab, to its held back. So a structure in which the slab's atoms have moved far can count some of that gain as binding.", "method": "Plane-wave PAW DFT, with a dipole correction, a 2×2 k-mesh and 0.03 eV of Gaussian smearing, from which the energies are extrapolated to none. r²SCAN+rVV10 (cutoff 510 eV) chose the structures. PBEsol (510 eV) and rev-vdW-DF2 (510 eV) relaxed those again wherever they give a value, with no wider search. All are on r²SCAN+rVV10's lattice. HSE06+D3(BJ) (510 eV) gives single points on r²SCAN+rVV10's structures. In the DFT code each final energy had a search for lower electronic states with collinear spins, which doesn't try every magnetic order. There is no spin–orbit, zero-point or thermal term, and no vibrations were calculated. The free atom is in each method's lowest state, which needn't be the real atom's.", "search": "The learned potentials PET-MAD-S v1.6.0 and PET-OMat-S v1.0.0 (with D3) and a third one relaxed 350 random, grown and altered starts, and any that split or came within 4.3 Å of its periodic image was dropped. r²SCAN+rVV10 at 450 eV on a 1×1 k-mesh shifted off Γ began to relax 8 of their low structures, and went on with 3, of which 1 had the full settings. A potential also chose some of the relaxations' steps, but every structure here ends on DFT's own forces (at most 0.06 eV/Å, or 0.08 in the other relaxed methods).", "definitions": "A cluster is heaped if an atom sits on top of others, or stands over 1.2 Å above one and clearly further from the slab, so an upright one counts. Any other is called flat, and can be tilted, puckered or even three-dimensional. Either may be a saddle. One under which a bond of the slab has parted counts apart, as reacted. Reactions, alloying and defects weren't searched for. But for their difference, the energies are of the lower of flat and heaped, and a positive binding is a gain.", "known_errors": "This method missed our own marks against measurements. In r²SCAN+rVV10, dimers' binding on metals had a median error of 47% (0.09 eV; always guessing the measured median gives 34%), too strong in 6 of 14, with the right sign in 10 of 11 changes over 0.1 eV. Lone atoms' binding, nearly all on metals, had a median error of 26% (0.53 eV; always guessing the measured median gives 15%), too strong in 21 of 26, with the right sign in 48 of 62 changes over 0.1 eV. Whether the flat cluster of six is the lower gave the observed wetting in 50 of 59 pairs, and wrongly said 'wets' in 9 and 'does not wet' in 0, while guessing that metals alone are wetted gets 50. No nitride, silica or passivated face was among these. A search of twice the effort from another seed, on 25 random pairs of this sort, ended over 0.1 eV lower for 8 of 129 structures and as much higher for 1 (by at most 1.2 eV, or 11% of that one's binding against free atoms). It found 6 forms that the first hadn't, and missed 3. With a denser mesh (and a metal one layer thicker) or a wider sheet, the binding per atom of 12 clusters of four against free atoms moved by at most 0.09 eV (2%). Heaped less flat moved by at most 0.11 eV (10% of its mean size), but for one case whose new search missed the lowest heap, by 2.0 eV.", "energies_eV": {"binding per atom, against lone adatoms": {"r²SCAN+rVV10": 0.04, "PBEsol": 0.11, "rev-vdW-DF2": 0.18, "HSE06+D3(BJ)": 0.09}, "binding of the last atom, against a lone adatom": {"r²SCAN+rVV10": 0.07, "PBEsol": 0.23, "rev-vdW-DF2": 0.37, "HSE06+D3(BJ)": 0.17}, "energy per atom over the bulk metal": {"r²SCAN+rVV10": 0.42, "PBEsol": 0.36, "rev-vdW-DF2": 0.3}, "binding per atom, against free atoms": {"r²SCAN+rVV10": 3.71, "PBEsol": 3.72, "rev-vdW-DF2": 3.3, "HSE06+D3(BJ)": 3.3}}, "agreement_on_the_sign": {"binding per atom, against lone adatoms": "too close to tell, as a value is within 0.04 eV of zero"}, "forms_not_found": {"heaped": "The potentials' search gave no heaped structure, so DFT tried none."}, "structures_in_r²SCAN+rVV10": {"surface_cell_ang": [[13.16, 0.0], [-6.58, 11.4]], "flat": {"shape": "a line", "raised_atoms": 0, "distances_between_neighbours_ang": [2.59], "each_atom's_nearest_in_the_slab_ang": ["N 1.92, Si 2.19", "N 1.94, N 2.05"], "heights_over_the_clean_slab's_highest_atom_but_H_ang": [1.02, 0.28], "largest_move_of_a_slab_atom_but_H_ang": 0.46, "bader_charge_e": 0.58, "atoms'_Hirshfeld_moments_muB": [0.0, 0.0], "moment_of_the_cell_muB": 0.0, "highest_filled_and_lowest_empty_level_on_the_mesh_from_the_vacuum_eV": [-5.06, -3.71], "binding_within_the_cluster_lifted_off_and_frozen_eV": 1.81, "binding_of_that_frozen_cluster_to_the_slab_eV": 5.62, "distance_to_its_periodic_image_ang": 10.7, "atoms_from_its_middle_ang": ["Cu 1.24 -0.04 0.37", "Cu -1.24 0.04 -0.37"], "nearest_slab_atoms_ang": ["N 1.58 -1.43 -0.91", "N -0.99 1.88 -0.91", "N -2.43 -1.56 -0.87", "Si 0.71 1.77 -0.75", "Si -3.36 -0.20 -1.07", "N -3.02 0.76 -2.44", "Si 2.00 -0.50 -2.33", "Si -1.88 2.09 -2.32", "N 1.29 1.08 -2.34", "Si 0.70 -2.77 -1.14", "Si -2.16 -2.52 -2.27"]}}, "states_in_HSE06+D3(BJ)": {"flat": {"moment_of_the_cell_muB": 0.0, "highest_filled_and_lowest_empty_level_on_the_mesh_from_the_vacuum_eV": [-5.44, -3.36]}, "clean slab": {"band_edges_from_the_vacuum_on_a_3x3_mesh_through_Gamma_eV": [-6.75, -3.02]}}, "lone_adatom": {"binding_against_the_free_atom_eV": {"r²SCAN+rVV10": 3.68, "PBEsol": 3.6, "rev-vdW-DF2": 3.12, "HSE06+D3(BJ)": 3.21}, "in_r²SCAN+rVV10": {"each_atom's_nearest_in_the_slab_ang": ["N 1.97, N 2.01"], "heights_over_the_clean_slab's_highest_atom_but_H_ang": [0.05], "largest_move_of_a_slab_atom_but_H_ang": 0.39, "bader_charge_e": 0.6, "atoms'_Hirshfeld_moments_muB": [0.0], "moment_of_the_cell_muB": 1.0, "highest_filled_and_lowest_empty_level_on_the_mesh_from_the_vacuum_eV": [-5.14, -3.83]}}, "free_atom's_unpaired_electrons": {"r²SCAN+rVV10": 1.0, "PBEsol": 1.0, "rev-vdW-DF2": 1.0, "HSE06+D3(BJ)": 1.0}, "bulk_metal_cohesive_energy_eV": {"r²SCAN+rVV10": 4.14, "PBEsol": 4.08, "rev-vdW-DF2": 3.6}, "clean_slab_in_r²SCAN+rVV10": {"band_edges_from_the_vacuum_on_a_3x3_mesh_through_Gamma_eV": [-6.19, -3.34]}, "run_times": ["relaxations with a learned potential, and not DFT, 5 runs (124 to 125 atoms): 1 to 13 s each on one shared H100.", "search for a cluster's structures on the learned potential PET-MAD-S v1.6.0, 2 runs (124 to 125 atoms): 588 to 962 s each on 8 vCPUs (AMD EPYC).", "search for a cluster's structures on the learned potential PET-OMat-S v1.0.0, 2 runs (124 to 125 atoms): 239 to 673 s each on 8 vCPUs (AMD EPYC).", "r²SCAN+rVV10 points of a first look at a cluster, in the DFT code, 6 runs (124 to 125 atoms): 125 to 197 s each on 8 vCPUs (AMD EPYC, Intel Xeon).", "r²SCAN+rVV10 points of a first look at a cluster (first steps chosen on PET-MAD-S v1.6.0, corrected to them), in the DFT code, 7 runs (124 to 125 atoms): 148 to 373 s each on 8 vCPUs (AMD EPYC, Intel Xeon).", "r²SCAN+rVV10 points of a first look at a cluster (first steps chosen on PET-OMat-S v1.0.0, corrected to them), in the DFT code, 3 runs (124 to 125 atoms): 193 to 344 s each on 8 vCPUs (Intel Xeon).", "r²SCAN+rVV10 points that relax a cluster (first steps chosen on PET-MAD-S v1.6.0, corrected to them), in the DFT code, 4 runs (124 to 125 atoms): 37 to 677 s each on 8 vCPUs (AMD EPYC, Intel Xeon).", "r²SCAN+rVV10 points that relax a cluster, in the DFT code, 3 runs (124 to 125 atoms): 104 to 168 s each on 8 vCPUs (AMD EPYC).", "r²SCAN+rVV10 points that relax a cluster, with the search for lower states (first steps chosen on PET-MAD-S v1.6.0, corrected to them), in the DFT code, 2 runs (124 to 125 atoms): 191 to 222 s each on 16 vCPUs (AMD EPYC).", "PBEsol points that relax a cluster, with the search for lower states (first steps chosen on PET-MAD-S v1.6.0, corrected to them), in the DFT code, 2 runs (124 to 125 atoms): 131 to 262 s each on 16 vCPUs (Intel Xeon).", "rev-vdW-DF2 points that relax a cluster, with the search for lower states (first steps chosen on PET-MAD-S v1.6.0, corrected to them), in the DFT code, 2 runs (124 to 125 atoms): 182 to 246 s each on 16 vCPUs (AMD EPYC, Intel Xeon).", "HSE06+D3(BJ) single point of a cluster on its slab, with the search for lower states, in the DFT code, 2 runs (124 to 125 atoms): 39 to 52 s each on one H200.", "r²SCAN+rVV10 single points of a cluster lifted off its slab, with the search for lower states, in the DFT code (2 atoms): 84 s on 8 vCPUs (Intel Xeon).", "r²SCAN+rVV10 relaxation of a clean slab (123 atoms): 102 s on 16 vCPUs (AMD EPYC).", "test of whether clusters break a slab's bonds, on the learned potential PET-MAD-S v1.6.0 (127 atoms): 279 s on 4 vCPUs (Intel Xeon).", "test of whether clusters break a slab's bonds, on the learned potential PET-OMat-S v1.0.0 (127 atoms): 236 s on 4 vCPUs (AMD EPYC).", "drawing of a cluster's random starts, 14 runs (124 to 129 atoms): 2 to 3 s each on 4 vCPUs (AMD EPYC).", "r²SCAN+rVV10 points that relax a cluster, with the search for lower states, in the DFT code (124 atoms): 216 s on 16 vCPUs (AMD EPYC).", "PBEsol relaxation of a clean slab, 2 runs (123 atoms): 16 to 69 s each on 16 vCPUs (AMD EPYC).", "rev-vdW-DF2 relaxation of a clean slab, 2 runs (123 atoms): 26 to 96 s each on 16 vCPUs (AMD EPYC).", "r²SCAN+rVV10 single point of a clean slab, with the search for lower states, in the DFT code (123 atoms): 106 s on 16 vCPUs (AMD EPYC).", "r²SCAN+rVV10 states of a free atom in the DFT code (1 atoms): 30 s on 8 vCPUs (AMD EPYC).", "r²SCAN+rVV10 relaxation of a bulk metal in the DFT code (1 atoms): 10 s on 8 vCPUs (AMD EPYC).", "r²SCAN+rVV10 single point of a clean slab, for its band edges, in the DFT code (123 atoms): 8 s on one H200.", "PBEsol single point of a clean slab, with the search for lower states, in the DFT code (123 atoms): 71 s on 16 vCPUs (AMD EPYC).", "PBEsol states of a free atom in the DFT code (1 atoms): 11 s on 8 vCPUs (AMD EPYC).", "PBEsol relaxation of a bulk metal in the DFT code (1 atoms): 8 s on 8 vCPUs (AMD EPYC).", "rev-vdW-DF2 single point of a clean slab, with the search for lower states, in the DFT code (123 atoms): 98 s on 16 vCPUs (AMD EPYC).", "rev-vdW-DF2 states of a free atom in the DFT code (1 atoms): 20 s on 8 vCPUs (AMD EPYC).", "rev-vdW-DF2 relaxation of a bulk metal in the DFT code (1 atoms): 8 s on 8 vCPUs (AMD EPYC).", "HSE06+D3(BJ) single point of a clean slab, with the search for lower states, in the DFT code (123 atoms): 38 s on one H100.", "HSE06+D3(BJ) states of a free atom in the DFT code (1 atoms): 29 s on 8 vCPUs (AMD EPYC).", "HSE06+D3(BJ) single point of a clean slab, for its band edges, in the DFT code (123 atoms): 11 s on one H100."]}